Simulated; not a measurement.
{"material": "Cmce KO(110) on F-43m ZnS(110)", "family": "junctions of semiconductors and insulators", "design": {"substrate": "ZnS", "film": "KO", "fit": 1}, "method": "One abrupt interface between two stoichiometric slabs in vacuum, at 0 K, with the film strained to the substrate. Indices are on the axes of each space group's standard setting. Each crystal was relaxed beforehand in r²SCAN+rVV10 in VASP. The learned potential PET-MAD ranked its faces and endings, and with D3 chose the arrangement, and but for magnetic metals and some other magnets set the film's thinning and inner displacements and each slab's far face, which DFT holds as they are. r²SCAN+rVV10 in our DFT code (PAW, 480 eV, dipole correction) relaxed up to 6 Å on each side of the interface, and the same atoms of each slab alone, for up to three pairs of endings. The values are those of the pair with the highest work of separation less the cost of its two cuts, which is the potential's less what the bare slabs gain in DFT. Band edges are those of the unstrained bulk crystals in HSE06, plus any spin–orbit shift from r²SCAN in VASP, lined up by the atoms' potentials in each slab's middle, and followed to the interface along any field there.", "check_against_measurements": {"summary": "The valence offsets were compared with published measurements on 103 pairs, whatever face was measured, and the conduction offsets on 40, many of them derived from measured gaps. They were 0.91 and 0.93 eV off (root mean square). Half of the valence offsets were within 0.38 eV, but 19 missed by over 1 eV, and the worst by 3.9 eV. Sorted afterwards, those with a face that is said to be made neutral by a partly filled plane, or with a warning of a field, did no better than predicting no change, and those with a gap of over 6 eV were about 1.2 eV off. The work and the dipole are unchecked. About a fifth of the library was added after this comparison: most of its magnets, ordered alloys and semimetals, every crystal of over 24 atoms, and those with Pr, Nd or a noble gas.", "properties": {"valence offset": {"bar": "missed, with a mean error in a change of 0.92 eV, against a bar of 0.35 and 1.76 for predicting no change", "least_change_taken_as_resolved": "0.95 eV"}, "conduction offset": {"bar": "missed, with a mean error in a change of 0.70 eV, against a bar of 0.35 and 1.42 for predicting no change", "least_change_taken_as_resolved": "0.95 eV"}}}, "known_limit": "Our DFT code often warns that a k-mesh, which is shifted off Γ, lacks the crystal's symmetry. For 107 bulk crystals with that warning, the HSE06 gaps were within 0.1 eV of VASP's. Its effect on the slabs is untested.", "warnings": ["Nothing tests how far the two crystals would react in time, or whether this interface could be grown. Other faces, endings or oxygen contents can give very different values."], "substrate": {"formula": "ZnS", "space_group": "F-43m", "lattice_lengths_A": [5.37, 5.37, 5.37], "face": "(110)", "cells_in_the_ending": 1, "outer_planes_before_relaxing": "ZnS, ZnS at 1.9 Å", "on_the_relaxed_bare_face": "each element's outermost atom lies at a depth of 0.0 Å for S and 0.6 Å for Zn", "hse06_gap_eV": 3.4, "r2scan_rvv10_gap_without_spin_orbit_coupling_eV": 2.7, "spin_orbit_coupling_included": true, "bare_ionisation_energy_eV": 6.79, "bare_electron_affinity_eV": 3.39}, "film": {"formula": "KO", "space_group": "Cmce", "lattice_lengths_A": [6.664, 6.911, 6.423], "face": "(110)", "cells_in_the_ending": 1, "outer_planes_before_relaxing": "KO, KO at 0.9 Å, KO at 2.4 Å", "on_the_relaxed_bare_face": "each element's outermost atom lies at a depth of 0.0 Å for K and 0.2 Å for O", "note": "The lattice lengths are the unstrained crystal's, and the bare levels the strained film's.", "hse06_gap_eV": 4.24, "r2scan_rvv10_gap_without_spin_orbit_coupling_eV": 2.93, "spin_orbit_coupling_included": false, "bare_ionisation_energy_eV": 3.5, "bare_electron_affinity_eV": -0.74}, "fit": "2 cells of KO(110) on 3 of ZnS(110), with [001] along [1-1-2], in 61.2 Å² and 124 atoms; the film is strained by +2.4% and −3.1% in the plane and +0.4% along its normal", "values": {"valence_offset_eV": 1.33, "conduction_offset_eV": 2.17, "work_of_separation_J_per_m2": 0.54, "shortest_distance_across_A": 1.96, "interface_dipole_eV": -1.96, "alignment": "staggered (type II), with the lower conduction edge in ZnS and the higher valence edge in KO"}, "standard_errors": {}, "definitions": {"valence_offset_eV": "The film's valence edge less the substrate's.", "conduction_offset_eV": "The film's conduction edge less the substrate's.", "work_of_separation_J_per_m2": "The energy to part the interface into two relaxed slabs, with the film still strained.", "shortest_distance_across_A": "The shortest distance between an atom of the substrate and one of the film.", "interface_dipole_eV": "How far joining raises the film's levels against the substrate's, from where a common vacuum level puts them."}, "search": ["the learned potential PET-MAD, with D3's dispersion, relaxed 32 placings, and has a work of separation of 0.68 J/m² for this one", "ZnS ends, before relaxing and in one cell of its face, in ZnS, ZnS at 1.9 Å", "KO ends, before relaxing and in one cell of its face, in KO, KO at 0.9 Å, KO at 2.4 Å"], "other_endings": [], "bonding": "shortest distance across 1.96 Å (O–Zn, the film's atom first); contacts within 1.17 times their covalent radii and 0.7 Å of both atoms' shortest: O–Zn 1.6 per nm² at 1.96 Å, K–S 6.5 per nm² at 2.94–3.31 Å, K–Zn 1.6 per nm² at 3.28 Å", "structure": {"cell_A": [[3.798, 5.37, 0.0], [-7.595, 5.37, 0.0], [0.0, 0.0, 50.4]], "symbols": "Zn S Zn S Zn S Zn S Zn S Zn S Zn S Zn S Zn S Zn S Zn S Zn S Zn S Zn S Zn S Zn S Zn S Zn S Zn S Zn S Zn S Zn S Zn S Zn S Zn S Zn S Zn S Zn S Zn S Zn S K O O K K O O K K O O K K O O K K O O K K O O K K O O K K O O K K O O K K O O K K O O K K O O K K O O K K O O K K O O K K O O K", "substrate_atoms": 60, "positions_from_the_learned_potential_A": [[-1.9, 8.44, 7.12], [-3.8, 4.12, 6.55], [-3.8, 5.37, 8.49], [-1.9, 6.71, 8.59], [-1.9, 8.07, 10.5], [-3.8, 9.42, 10.45], [-3.8, 5.37, 12.37], [-1.9, 6.71, 12.37], [-1.9, 8.06, 14.27], [-3.8, 4.03, 14.27], [-3.8, 5.37, 16.17], [-1.9, 6.71, 16.17], [-1.9, 8.06, 18.07], [-3.8, 9.4, 18.07], [-3.82, 5.39, 19.91], [-1.92, 6.72, 19.96], [-1.99, 8.08, 21.86], [-3.81, 9.49, 22.05], [-3.88, 5.67, 23.2], [-1.91, 6.65, 23.69], [1.9, 3.07, 7.12], [-3.8, 9.49, 6.55], [-3.8, 10.74, 8.49], [-5.7, 6.71, 8.59], [1.9, 2.7, 10.5], [0.0, 4.05, 10.45], [-3.8, 10.74, 12.37], [-5.7, 6.71, 12.37], [1.9, 2.69, 14.27], [-3.8, 9.4, 14.27], [0.0, 0.0, 16.17], [-5.7, 6.71, 16.17], [-5.7, 8.06, 18.07], [0.0, 4.03, 18.07], [-3.78, 10.71, 20.02], [-5.7, 6.74, 20.02], [-5.63, 8.04, 21.98], [0.06, 4.0, 21.79], [-0.05, 0.15, 24.05], [-5.66, 6.8, 23.98], [-1.9, 3.07, 7.12], [-0.0, 4.12, 6.55], [0.0, 5.37, 8.49], [-1.9, 1.34, 8.59], [-1.9, 2.7, 10.5], [-3.8, 4.05, 10.45], [-0.0, 5.37, 12.37], [1.9, 6.71, 12.37], [-1.9, 2.69, 14.27], [-0.0, 4.03, 14.27], [-0.0, 5.37, 16.17], [1.9, 6.71, 16.17], [-1.9, 2.69, 18.07], [-3.8, 4.03, 18.07], [0.01, 5.4, 19.9], [-1.88, 1.34, 19.96], [-1.86, 2.7, 21.84], [-3.83, 3.96, 21.77], [0.08, 5.83, 23.08], [-1.91, 1.54, 23.81], [-4.01, 4.69, 43.85], [-5.35, 6.84, 43.67], [-4.08, 7.04, 42.88], [-1.42, 6.67, 43.02], [-5.93, 5.84, 41.37], [-4.74, 3.48, 41.5], [-0.73, 7.64, 40.62], [-3.33, 7.98, 40.56], [-4.0, 4.42, 39.02], [-5.19, 6.74, 39.03], [-3.99, 7.0, 38.16], [2.42, 3.95, 38.16], [-5.81, 5.75, 36.62], [-4.6, 3.39, 36.64], [3.16, 4.89, 35.73], [-3.23, 7.9, 35.76], [-3.87, 4.32, 34.21], [-5.05, 6.65, 34.22], [-3.85, 6.9, 33.34], [2.56, 3.86, 33.35], [-5.67, 5.65, 31.8], [-4.46, 3.29, 31.83], [3.34, 4.77, 30.96], [-3.09, 7.82, 30.93], [-3.71, 4.27, 29.47], [-4.96, 6.62, 29.36], [-3.72, 6.82, 28.54], [-4.9, 9.12, 28.45], [-5.46, 5.63, 26.88], [-4.4, 3.24, 27.28], [-4.08, 10.13, 25.87], [-2.78, 7.87, 26.2], [-0.21, 2.0, 43.85], [-1.55, 4.16, 43.67], [-0.29, 4.35, 42.88], [2.37, 3.98, 43.02], [-2.13, 3.15, 41.37], [-0.95, 0.79, 41.5], [3.07, 4.95, 40.62], [0.47, 5.29, 40.56], [-0.21, 1.74, 39.02], [-1.39, 4.06, 39.03], [-0.19, 4.32, 38.16], [-1.37, 6.64, 38.16], [-2.01, 3.06, 36.62], [-0.8, 0.71, 36.64], [-0.64, 7.58, 35.73], [0.57, 5.21, 35.76], [-0.07, 1.64, 34.21], [-1.26, 3.96, 34.22], [-0.05, 4.22, 33.34], [-1.24, 6.54, 33.35], [-1.87, 2.96, 31.8], [-0.66, 0.61, 31.83], [-0.45, 7.43, 31.01], [0.73, 5.06, 30.93], [0.01, 1.5, 29.29], [-1.11, 3.84, 29.35], [0.1, 4.07, 28.5], [-1.14, 6.4, 28.74], [-1.83, 3.02, 26.72], [-0.48, 0.5, 26.87], [-0.3, 7.32, 26.62], [0.89, 5.19, 26.16]], "relaxed_positions_A": [[-1.9, 8.44, 7.12], [-3.8, 4.12, 6.55], [-3.8, 5.37, 8.49], [-1.9, 6.71, 8.59], [-1.9, 8.07, 10.5], [-3.8, 9.42, 10.45], [-3.8, 5.37, 12.37], [-1.9, 6.71, 12.37], [-1.9, 8.06, 14.27], [-3.8, 4.03, 14.27], [-3.8, 5.37, 16.17], [-1.9, 6.71, 16.17], [-1.9, 8.06, 18.07], [-3.8, 9.4, 18.07], [-3.82, 5.39, 19.92], [-1.91, 6.72, 19.96], [-2.0, 8.09, 21.87], [-3.81, 9.49, 22.04], [-3.88, 5.66, 23.22], [-1.92, 6.66, 23.7], [1.9, 3.07, 7.12], [-3.8, 9.49, 6.55], [-3.8, 10.74, 8.49], [-5.7, 6.71, 8.59], [1.9, 2.7, 10.5], [0.0, 4.05, 10.45], [-3.8, 10.74, 12.37], [-5.7, 6.71, 12.37], [1.9, 2.69, 14.27], [-3.8, 9.4, 14.27], [0.0, 0.0, 16.17], [-5.7, 6.71, 16.17], [-5.7, 8.06, 18.07], [0.0, 4.03, 18.07], [-3.79, 10.71, 20.04], [-5.7, 6.74, 20.01], [-5.64, 8.04, 21.99], [0.06, 4.01, 21.8], [-0.05, 0.16, 24.07], [-5.66, 6.8, 23.97], [-1.9, 3.07, 7.12], [-0.0, 4.12, 6.55], [0.0, 5.37, 8.49], [-1.9, 1.34, 8.59], [-1.9, 2.7, 10.5], [-3.8, 4.05, 10.45], [0.0, 5.37, 12.37], [1.9, 6.71, 12.37], [-1.9, 2.69, 14.27], [0.0, 4.03, 14.27], [0.0, 5.37, 16.17], [1.9, 6.71, 16.17], [-1.9, 2.69, 18.07], [-3.8, 4.03, 18.07], [0.01, 5.4, 19.91], [-1.88, 1.35, 19.96], [-1.85, 2.71, 21.85], [-3.83, 3.96, 21.76], [0.07, 5.84, 23.12], [-1.91, 1.55, 23.82], [-4.03, 4.68, 43.85], [-5.37, 6.84, 43.68], [-4.11, 7.04, 42.89], [-1.45, 6.67, 43.02], [-5.95, 5.83, 41.38], [-4.77, 3.47, 41.51], [-0.75, 7.63, 40.63], [-3.35, 7.98, 40.57], [-4.03, 4.42, 39.03], [-5.21, 6.74, 39.04], [-4.01, 7.0, 38.16], [2.4, 3.95, 38.17], [-5.83, 5.74, 36.62], [-4.62, 3.39, 36.65], [3.13, 4.89, 35.74], [-3.25, 7.89, 35.77], [-3.89, 4.32, 34.22], [-5.07, 6.64, 34.23], [-3.87, 6.9, 33.35], [2.54, 3.85, 33.36], [-5.69, 5.65, 31.81], [-4.48, 3.29, 31.84], [3.32, 4.77, 30.95], [-3.1, 7.81, 30.95], [-3.72, 4.25, 29.48], [-4.97, 6.61, 29.38], [-3.74, 6.81, 28.55], [-4.9, 9.12, 28.5], [-5.45, 5.59, 26.93], [-4.38, 3.24, 27.24], [-4.06, 10.11, 25.85], [-2.76, 7.83, 26.26], [-0.23, 2.0, 43.85], [-1.57, 4.15, 43.68], [-0.31, 4.35, 42.89], [2.35, 3.98, 43.02], [-2.16, 3.15, 41.38], [-0.97, 0.79, 41.51], [3.04, 4.95, 40.63], [0.45, 5.29, 40.57], [-0.23, 1.73, 39.03], [-1.42, 4.06, 39.04], [-0.21, 4.31, 38.16], [-1.4, 6.64, 38.17], [-2.03, 3.06, 36.62], [-0.82, 0.7, 36.65], [-0.66, 7.57, 35.74], [0.55, 5.21, 35.77], [-0.09, 1.64, 34.22], [-1.28, 3.96, 34.23], [-0.08, 4.21, 33.35], [-1.26, 6.54, 33.36], [-1.9, 2.96, 31.81], [-0.68, 0.6, 31.84], [-0.46, 7.43, 31.02], [0.71, 5.06, 30.95], [0.0, 1.5, 29.32], [-1.12, 3.83, 29.36], [0.1, 4.05, 28.52], [-1.15, 6.4, 28.76], [-1.81, 3.01, 26.79], [-0.46, 0.48, 26.85], [-0.27, 7.29, 26.64], [0.9, 5.16, 26.22]], "largest_force_eV_per_A": 0.05}, "run_times": ["structure search with the learned potential PET-MAD and D3 (124 atoms): 219 s on 16 vCPUs (AMD EPYC).", "r²SCAN+rVV10 potentials and edges of a bulk crystal in our DFT code, 2 runs (2 to 8 atoms): 4 s each on 16 vCPUs (AMD EPYC).", "HSE06 band edges of a bulk crystal in our DFT code, 2 runs (2 to 8 atoms): 7 to 9 s each on 16 vCPUs (AMD EPYC, Intel Xeon).", "r²SCAN+rVV10 relaxation of a slab in our DFT code, 3 runs (60 to 124 atoms): 28 to 715 s each on 16 vCPUs (AMD EPYC).", "r²SCAN+rVV10 single point of a slab in our DFT code, 3 runs (60 to 124 atoms): 25 to 249 s each on 16 vCPUs (AMD EPYC, Intel Xeon)."]}